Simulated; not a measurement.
{"property": "local vibrational modes of a defect", "host": "zinc-blende GaAs", "formula": "GaAs", "defect": "Zn on a site of Ga paired with an interstitial H", "symbol": "Zn_Ga–H_i", "charge": "0", "space_group_of_the_host": "F-43m", "series": ["Local modes of an interstitial H paired with another defect, in zinc-blende GaAs", "Local modes of Zn_Ga–H_i in zinc-blende GaAs, by charge", "Local modes of Zn_Ga–H_i(0) across hosts"], "method": "Every value is calculated by DFT, and not measured, in the plane-wave PAW program VASP 6.6.1, and is in the meta-GGA r²SCAN unless it's under another method's name. The cell has 64 sites, on the lattice of r²SCAN in our DFT code, with a shifted 2×2×2 k-mesh, a cutoff of 500 eV and the PAW files As_GW, Ga_d_GW, H_GW and Zn_GW. Each run began with a rough one in PBEsol. The form and spin that it starts from were the lowest at this charge in HSE06, in a search of many sites, shapes and spins in our DFT code, on an earlier build, in which this charge is stable for some Fermi levels. That leaves out states whose carrier spreads into the host's bands. Such a search misses a lower form in about 4% of cases. r²SCAN relaxed that start, and moved the light atom (H#1) by ±0.02 Å along three axes. The other force constants began as the perfect supercell's in r²SCAN, with guessed springs for new bonds. Those that a local mode needs were then calculated, by further moves along it, until at least 95% of it lay along calculated moves. That analysis is by our own code. To compare methods, r²SCAN, the screened hybrid HSE06 and the GGAs PBEsol and RPBE were each set to relax the defect in a cell of 64 sites with one k-point, and to move it there along the highest of those modes, up to three (only the highest of a degenerate set), allowing for a small change in their shape. All keep that one lattice. Each method's own would change its values. A stretch's anharmonic levels solve Schrödinger's equation on r²SCAN's curve along that mode alone. That leaves out its coupling to bends, rotation and the neighbours' own motion, which matters most for H between two atoms or in a strong hydrogen bond. There is no dispersion term, spin–orbit coupling, temperature or zero-point expansion of the lattice.", "lab_check": "For modes of H, r²SCAN passed a check against 43 measured lines, mostly stretches, in Si, Ge, III–V and II–VI compounds and oxides. Taking the anharmonic fundamental where one is given, it was 3.3% off on average and 12% at worst, and its changes between defects in one host were 15% off, with the right sign in all 61 that were over 3%. Ten of those stretches have only a harmonic value, which was 5% too high on average. With the same anharmonic shifts, HSE06 was about 4% off (mostly too high), PBEsol 6% (mostly too low) and RPBE 3%. Over both H and heavier atoms, 45 isotope shifts were 4.6% off. Most of the measured lines were read in abstracts, reviews and tables, and no mode in a gap of the host's bands was among them.", "known_error": "No larger cell was tried in this host. In silicon, a cell of this size with this k-mesh mostly gave wavenumbers up to 3% lower than one of 216 sites, and another structure for H beside Pt or Ag. Harder PAW files at 950 eV changed 115 defects' modes by 0.5% on average and 7% at most. Moving every atom changed three defects' by at most 0.2%. A mode near a band's edge can count as local in one cell and not in another, and one can be missed if it's weakly localised, above all in a gap, or if it lies mostly on a displaced neighbour. Under 1,000 cm⁻¹ HSE06's values, which come from its forces, are now and then rough. ", "definitions": "A local mode here lies outside the perfect crystal's phonon bands (over 1% above their top, or in a gap and 2.5% clear of them), and has at least 30% of its kinetic energy on the light atoms and their neighbours. The defect's other atoms may have modes of their own, which are given apart, and only where they were calculated and lie over 2% above the bands. The point group is that of the atoms within about 3 Å of the defect, to 0.05 Å. Modes that it makes degenerate are given as one, at their mean, since the cell's shape and its k-points can split them, and can lower the point group too. Wavenumbers are harmonic unless they're called anharmonic, and are for each element's commonest isotope. Whether a mode shows in infrared absorption or Raman scattering isn't calculated. A light atom's force constants and own wavenumbers are with every other atom held, along its three principal axes, and aren't lines of a spectrum. Its quartiles are those of the wavenumbers among which its kinetic energy along that axis is shared once all atoms move. Inside the host's bands these are rough, since they rest mostly on the perfect crystal's force constants, and are no sharp lines. A small v is a vacancy.", "structure_in_r²SCAN": {"shape": "One Zn lies 0.55 Å from a 4-fold site of Ga, with 1 H at 1.85 Å and 3 As at 2.38 Å. One H lies between the sites, with 1 As at 1.52 Å. Those two atoms are 1.85 Å apart.", "point_group": "C3v", "atoms_Å": {"H#1": "0.000 0.000 0.000", "As#2": "0.881 0.868 0.878", "Zn#3": "-1.061 -1.076 -1.065"}, "largest_force_left_eV/Å": 0.007}, "electrons_in_r²SCAN": {"net_spin_μB": 0, "least_gap_within_one_spin_at_the_k_point_eV": 1.65, "energies_of_other_net_spins_above_it_unrelaxed_with_64_sites_and_one_k_point_eV": {"2 μB": 1.67}}, "top_of_the_host's_phonon_bands_in_r²SCAN": "285 cm⁻¹, from the force constants of a perfect cell of 216 sites. Those lack the long-range field of the longest longitudinal optical waves, which may lie higher, or in a gap. Without that field a gap among the optical bands can also close, and a mode in it then isn't listed.", "local_modes": [{"r²SCAN_wavenumber_cm⁻¹": 2204, "degeneracy": 1, "lies": "673% above the host's phonon bands", "motion": "It mainly stretches As#2–H#1.", "shares_of_its_kinetic_energy": {"H#1": 0.99}, "moves_for_a_longest_of_1": {"H#1": "-0.58 -0.57 -0.58"}, "changes_of_bonds_with_those_moves": {"H#1–As#2": 1.01, "H#1–Zn#3": -1.0}, "direction_of_H#1's_move": "0° from a ⟨111⟩ direction", "isotopes_in_r²SCAN": [{"change": "D in place of H at H#1", "wavenumber_cm⁻¹": 1567, "shift_cm⁻¹": -637.0, "ratio_of_H's_to_D's": 1.407}], "anharmonic_in_r²SCAN": {"fundamental_cm⁻¹": "not given, as the stretch pulls on the neighbours too hard for one coordinate to describe it, which makes its harmonic value rough too", "change_in_As#2–H#1_in_Å_and_energy_in_eV": ["-0.316 1.500", "-0.158 0.286", "0.000 0.000", "0.158 0.178", "0.316 0.628", "0.474 1.375"]}, "by_method_with_64_sites_and_one_k_point_cm⁻¹": {"r²SCAN": 2208, "HSE06": 2261, "PBEsol": 2085, "RPBE": 2140}, "methods'_range_as_%_of_their_mean": 8.1}, {"r²SCAN_wavenumber_cm⁻¹": 389, "degeneracy": 2, "split_in_this_cell_into_cm⁻¹": [389, 389], "lies": "36% above the host's phonon bands", "motion": "H#1 moves across its bonds to As#2 and Zn#3: a bend, or wag.", "shares_of_its_kinetic_energy": {"H#1": 0.86, "As#2": 0.05}, "isotopes_in_r²SCAN": [{"change": "D in place of H at H#1", "no_value": "It then mixes with other modes, or no longer counts as local."}], "by_method_with_64_sites_and_one_k_point_cm⁻¹": {"r²SCAN": 412, "HSE06": 385, "PBEsol": 381, "RPBE": 383}, "methods'_range_as_%_of_their_mean": 8.0}], "light_atoms_in_r²SCAN": [{"atom": "H#1", "neighbours_Å": {"As#2": 1.517, "Zn#3": 1.848}, "angle_between_them_°": 179, "principal_axes": [{"axis": "-0.58 -0.57 -0.58", "force_constant_eV/Å²": 17.8, "own_wavenumber_cm⁻¹": 2193, "quartiles_cm⁻¹": [2200, 2200, 2200]}, {"axis": "-0.77 0.14 0.63", "force_constant_eV/Å²": 0.51, "own_wavenumber_cm⁻¹": 369, "quartiles_cm⁻¹": [390, 390, 390]}, {"axis": "0.28 -0.81 0.52", "force_constant_eV/Å²": 0.5, "own_wavenumber_cm⁻¹": 369, "quartiles_cm⁻¹": [390, 390, 390]}], "harmonic_zero_point_energy_saved_by_D_meV": 53}], "bonds_by_method_with_64_sites_and_one_k_point_Å": {"H#1–As#2": {"r²SCAN": 1.516, "HSE06": 1.511, "PBEsol": 1.543, "RPBE": 1.533}}, "host_crystal": {"primitive_cell_Å": ["2.8340 -2.8341 0.0000", "-2.8340 0.0000 -2.8340", "2.8340 2.8341 0.0000"], "supercell_matrices": {"64 sites": [[2, 4, 2], [2, 0, 2], [2, 0, -2]]}}, "run_times": ["r²SCAN relaxation, force constants and local modes, in VASP, in the small cell, on a 2×2×2 k-mesh (65 atoms): 4,301 s on 32 vCPUs (Intel Xeon).", "r²SCAN relaxation and displacements, in VASP, in the small cell (65 atoms): 1,724 s on 16 vCPUs (AMD EPYC).", "HSE06 relaxation and displacements, in VASP, in the small cell (65 atoms): 1,378 s on 32 vCPUs (AMD EPYC).", "PBEsol relaxation and displacements, in VASP, in the small cell (65 atoms): 657 s on 16 vCPUs (Intel Xeon).", "RPBE relaxation and displacements, in VASP, in the small cell (65 atoms): 370 s on 16 vCPUs (AMD EPYC).", "r²SCAN single point at another spin, in VASP, in the small cell (65 atoms): 145 s on 32 vCPUs (AMD EPYC)."]}